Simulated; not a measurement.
{"formula": "TlLaSiSe4", "space_group": "P2_1", "property": "orbital make-up of the electronic states", "method": {"name": "r²SCAN+rVV10, with Löwdin's projections of the states", "program": "our DFT code", "known_error": "In our tests on 61 crystals, our DFT code and VASP agreed within 0.05 eV on a centre and 1 point on a share nine times in ten, but another choice of orbitals often changes a share by 10 to 60% of itself, and typically moves a centre by 0.1 eV, or by 0.3 for an early metal's d and 0.7 for a metal's p."}, "notes": ["Our DFT code projects the states on free atoms' orbitals, made orthogonal by Löwdin's method, and our own script averages over energy, so counts and shares are approximate.", "A shell's centre is the mean energy of the middle 80% of its filled states, over all its element's atoms, and its marks are the means around their 10% and 90% points. Its count includes its share of the bonds, so a formally empty shell has one too.", "Energies are from the valence-band top, and states are counted down to −12 eV, or −17 for Tl 6s, Tl 6p, La 5d, Si 3p and Se 4p. A shell may have gaps between its marks, so its centre is a mean and needn't be a level. Weight in a distant band can pull a mark far out, and the centre too.", "The shares of the highest filled and the lowest empty state are means over any states that are degenerate with them. Those within 0.3 eV can differ, since a flatter band nearby can outweigh that state.", "The rest of the states lies in shells that aren't named, such as most elements' outer s, or in no orbital, as between the atoms. Most metals' empty p shells aren't projected on, so their neighbours' counts and shares take in part of that weight.", "The d shell of La is wide enough to take in part of the neighbours' states, so its weight in the filled states can be too high.", "The f shell of La is empty in the free atom, so its count is mixed in from other states, and its weight in the filled states depends much on the projection.", "r²SCAN puts the empty f levels of La too low, so their share of the lowest empty states can be too high.", "These states are calculated without spin–orbit coupling, which would split Se 4p and Tl 6p.", "The remaining notes are on the crystal's structure and ground state.", "The gap in r²SCAN+rVV10 is typically 20 to 30% too narrow, by our tests.", "With spin–orbit coupling a gap in r²SCAN+rVV10 is usually too narrow, so it needn't be nearer the real one than the gap without."], "values": {"filled_shells": {"Tl 6s": {"electrons_per_atom": 1.9, "centre_eV": -3.99, "lower_mark_eV": -5.3, "upper_mark_eV": -0.8}, "Tl 6p": {"electrons_per_atom": 0.9, "centre_eV": null, "lower_mark_eV": null, "upper_mark_eV": -0.8}, "La 5d": {"electrons_per_atom": 1.7, "centre_eV": null, "lower_mark_eV": null, "upper_mark_eV": -0.7}, "La 4f": {"electrons_per_atom": 0.2, "centre_eV": -1.01, "lower_mark_eV": -3.2, "upper_mark_eV": -0.3}, "Si 3p": {"electrons_per_atom": 2.3, "centre_eV": null, "lower_mark_eV": null, "upper_mark_eV": -2.5}, "Se 4p": {"electrons_per_atom": 4.5, "centre_eV": -1.82, "lower_mark_eV": -4.7, "upper_mark_eV": -0.4}}, "shares_within_0.3_eV_of_the_valence_band_top_percent": {"Se 4p": 86, "Tl 6s": 5, "La 5d": 2, "La 4f": 2, "Tl 6p": 1, "the rest": 3}, "shares_within_0.3_eV_of_the_conduction_band_bottom_percent": {"La 5d": 34, "Tl 6p": 20, "Se 4p": 13, "La 4f": 8, "Si 3p": 2, "the rest": 23}, "shares_of_the_highest_filled_state_percent": {"Se 4p": 92, "La 5d": 3, "La 4f": 1, "Tl 6p": 1, "Si 3p": 1, "the rest": 3}, "shares_of_the_lowest_empty_state_percent": {"La 5d": 42, "Se 4p": 18, "Tl 6p": 11, "La 4f": 3, "Si 3p": 1, "the rest": 24}}, "structure": {"cell": {"a": 6.806, "b": 6.936, "c": 8.85, "beta": 108.07}, "sites": [["Tl", "2a", 0.2375, 0, 0.4323], ["La", "2a", 0.2657, 1.0009, 0.9453], ["Si", "2a", 0.2891, 0.4754, 0.1917], ["Se", "2a", 0.0949, 0.4728, 0.3554], ["Se", "2a", 0.1007, 0.4438, 0.9297], ["Se", "2a", 0.4759, 0.7315, 0.7591], ["Se", "2a", 0.4908, 0.7431, 0.2294]], "relaxed_in": "r²SCAN+rVV10", "starting_structure": "a guess, made by putting other elements into another crystal's structure, and relaxing or resizing it with learned potentials"}, "ground_state": {"method": "r²SCAN+rVV10", "program": "our DFT code", "energy_above_hull_meV_per_atom": 0, "magnetic_order": "none"}, "notes_on_the_results": {"notes": ["Part of Tl 6p lies far down, among the s bands, which pull its lower mark down to −12.7 eV, and can pull its centre too, which comes out at −3.87 eV, so neither is given as a value.", "Part of La 5d lies far down, among the s bands, which pull its lower mark down to −11.0 eV, and can pull its centre too, which comes out at −2.72 eV, so neither is given as a value.", "Part of Si 3p lies far down, among the s bands, which pull its lower mark down to −12.2 eV, and can pull its centre too, which comes out at −5.73 eV, so neither is given as a value."]}, "run_times": {"this_property": ["Our DFT code, r²SCAN+rVV10 single point with density of states (14 atoms, 48 k-points, 504-point k-mesh for the density of states): 75 s on 16 vCPUs (AMD EPYC)."]}}